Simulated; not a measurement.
{"formula": "Tc2O3Br4", "space_group": "P-1", "property": "a calculation that gave no result", "of": {"calculation": "relaxation and ground state"}, "method": {"name": "r²SCAN+rVV10, with the band gap in HSE06", "program": "dft"}, "structure": {"cell": {"a": 3.684, "b": 6.872, "c": 8.465, "alpha": 79.99, "beta": 78.12, "gamma": 90}, "sites": [["Tc", "2i", 0.043, 0.2605, 0.9091], ["O", "1a", 0, 0, 0], ["O", "2i", 0.4577, 0.728, 0.0895], ["Br", "2i", 0.0936, 0.6392, 0.8023], ["Br", "2i", 0.1788, 0.2097, 0.6225]], "relaxed_in": null, "starting_structure": "a guess, made by putting other elements into another crystal's structure, and relaxing or resizing it with learned potentials"}, "notes_on_the_results": {"notes": ["The script that sets up and analyses its runs stopped with an error, which tells nothing about the crystal or the program."]}}